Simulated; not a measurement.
{"formula": "NiTiS2", "space_group": "Pnma", "property": "Bader charges", "method": {"name": "r²SCAN, with Bader's analysis of the density", "program": "our DFT code", "known_error": "In our tests on over 100 crystals, our DFT code's and VASP's mean charges of an element differed by 0.01 e in the median, and by about 0.3 e at most, in perchlorates, where our DFT code's match a calculation with all the electrons."}, "notes": ["Sites are numbered by element in the order of the structure's list, and are given only where an element's atoms differ by 0.05 e or more.", "A Bader charge is not an oxidation state: in a salt it's usually smaller, and in an alloy it also counts how the atoms share the space.", "Our own script averages the atoms' charges, and gives any maximum of the density on a bond between two like atoms of a non-metal or metalloid to those atoms.", "Electrons between the atoms, as in an electride, count as an atom's unless the density has a maximum there."], "caution": "The crystal's structure or ground state is in some doubt; see the notes after the results.", "values": {"mean_charges_e": {"Ni": 0.34, "Ti": 1.7, "S": -1.02}, "charges_of_unlike_sites_e": {"S1": -1.07, "S2": -0.97}, "mean_basin_volumes_Å3": {"Ni": 11.2, "Ti": 9.2, "S": 20.4}}, "structure": {"cell": {"a": 12.103, "b": 3.533, "c": 5.719}, "sites": [["Ni", "4c", 0.0437, 0.25, 0.144], ["Ti", "4c", 0.3796, 0.25, 0.9768], ["S", "4c", 0.0521, 0.25, 0.7477], ["S", "4c", 0.2137, 0.25, 0.2655]], "relaxed_in": "r²SCAN", "starting_structure": "a guess, made by putting other elements into another crystal's structure, and relaxing or resizing it with learned potentials"}, "ground_state": {"method": "r²SCAN", "program": "our DFT code", "energy_above_hull_meV_per_atom": 0, "magnetic_order": "none"}, "notes_on_the_results": {"notes": ["The remaining notes are on the crystal's structure and ground state.", "The ground state's bands, in r²SCAN, touch or overlap only slightly, and that functional can close a real gap."]}, "run_times": {"this_property": ["Our DFT code, r²SCAN single point with Bader charges (16 atoms, 360 k-points): 21 s on 16 vCPUs (AMD EPYC)."]}}